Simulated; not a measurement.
{"property": "binding of a point defect to a dislocation", "host": "Cu", "host_structure": "fcc", "dislocation": "1/2⟨110⟩ edge dislocation", "burgers_vector": "1/2⟨110⟩, 2.52 Å long", "line": "⟨112⟩", "glide_plane": "{111}", "defect": "Mo in place of Cu", "series": ["Substitutes for Cu, and its vacancy, at the 1/2⟨110⟩ edge dislocation in Cu, by defect", "Mo in place of Cu at the dislocations of Cu, by dislocation", "Substitutional Mo at the 1/2⟨110⟩ edge dislocation in fcc elements, by host"], "definition": "The defect's energy in the perfect crystal less that at its best place found at the core, each over the same cell without it, so that a positive value means attraction. The defect is defined by the atoms added and removed, and may take any shape.", "cell": "A periodic cell of 744 atoms, 8.7 Å long along the line, has two straight dislocations of opposite sign. Each lies 22 Å from the nearest other, and the cell was strained to cancel its mean normal stresses across the line, which leaves shear stresses of up to 0.7 GPa. Like dislocations repeat every 39 Å on a glide plane, which makes a split or spread core narrower than a lone one. One dislocation takes the defect.", "method": "Plane-wave PAW DFT in our DFT code, at 0 K, with no vibrations or spin–orbit coupling. Every run has a cutoff of 330 eV (the middle of its fade, and below the program's default for many elements), with our DFT code's larger frozen core for Cu, and Gaussian smearing of 0.25 eV. PBEsol relaxed the structures, at its own lattice. The values in r²SCAN and RPBE are single points on those, scaled to each one's own volume. Each supercell's energy follows our DFT code's search for lower electronic states, magnetic ones included. The reference is a perfect supercell of 288 atoms with the same length along the line. Forces are under 0.02 eV/Å, with the atoms over 10 Å across the line from the defect held, on a 1×1×2 k-mesh that is shifted by a quarter step. Half-shifted meshes of 2×2×7 and 3×3×7 in the two cells, run from the same moments with no new search, change PBEsol's binding by -0.09 eV, which is added to each method's value. They also decide between places within 0.08 eV.", "search": "At the core the learned potential PET-MAD made 47 relaxations, from unlike sites and from random leaps. DFT relaxed 6 structures: the lowest of those and some sites picked for their strain or bonding. The perfect crystal was searched likewise, with 1 in DFT.", "known_errors": "This kind of calculation narrowly missed its check against measurements. r²SCAN gave 9 of 13 bindings within a factor of 1.5 (median error 18%), while H in Al, N in Fe, O in Ta and Ag in Al were 36 to 70% too weak. Differences between like cases had 13 of 16 signs right, but a median error of 53%, where 50% was allowed. That covers only the hosts Al, Fe, Ni, Cu, Ag, Ta and W. In a test with embedded-atom potentials, this cell bound a vacancy 16% more strongly in Al and 26% more strongly in Cu than a cell over twice as wide. In 5 DFT repeats, a line at least half as long again changed the binding by 0.015 eV (3%) on average. In 11 random cases, a search twice as wide and from another seed changed none by over 0.03 eV (3%). On nine bindings in Al, Cu, Mo and W, eight of them in smaller cells, r²SCAN in VASP differed by 0.012 eV (2%) on average, and by at most 0.035 eV (9%). On 27 in Al, Nb and Ta it differed by 0.029 eV (4%) on average, and most for Fe, whose moments differed too: by 0.12 eV (14%) in Ta, and by 0.23 eV in Nb, where our DFT code found no binding. In 58 tests of r²SCAN, PBEsol and RPBE on small cells, these settings gave forces within 0.5% of those at 600 eV with the default cores.", "binding_energy_eV": {"PBEsol": 0.18, "r²SCAN": 0.18, "RPBE": 0.08}, "agreement": "All find attraction. They span 0.10 eV, or 68% of their mean size.", "by_place": {"about": "PBEsol's binding at each unlike place that it relaxed, on the relaxations' mesh, plus the finer meshes' change of the best place's binding. So the other rows can be 0.1 eV off.", "columns": ["x from the core's middle (Å)", "y", "the clean site's volume (% over the crystal's)", "nearest atoms", "binding (eV)"], "rows": [[-5.4, 1.3, 5.8, "13 Cu at 2.51–2.91 Å", 0.18], [4.1, 1.3, 5.9, "13 Cu at 2.50–2.91 Å", 0.18], [2.8, 1.3, 5.2, "13 Cu at 2.50–3.04 Å", 0.15], [15.9, -0.4, 0.0, "12 Cu at 2.56–2.57 Å", 0.0, "between the dislocations"], [-4.8, -2.9, -2.6, "12 Cu at 2.50–2.58 Å", -0.16], [4.8, -0.7, -2.5, "12 Cu at 2.46–3.00 Å", -0.23]]}, "structures_in_PBEsol": {"about": "Of the main states. Atoms are given in Å from the guest, with z along the line, and at the core y normal to {111}. The crystal's nearest neighbours are 2.52 Å apart. A Löwdin charge depends on its basis, and suits only a comparison of the two places.", "clean_core": {"atoms_unlike_the_crystal's_by_common_neighbour_analysis_in_4.36_ang_of_line": {"bcc": 2, "hcp": 10, "other": 8}}, "at_the_core": {"ang_from_the_core's_middle": 5.5, "side": "away from the extra half-plane (stretched)", "clean_site's_Voronoi_volume_percent_over_the_crystal's": 5.8, "nearest_atoms": "13 Cu at 2.51–2.91 Å", "ang_off_its_site": 0.03, "host_atoms_that_moved_over_0.3_bonds": 0, "Lowdin_charge_e": -0.49, "moment_added_to_the_cell_muB": 0.0, "atoms": ["Mo 0.00 0.00 0.00", "Cu 0.60 -2.17 -1.10", "Cu -0.63 -2.12 1.22", "Cu -1.28 2.13 0.62", "Cu -1.39 0.06 2.16", "Cu 1.37 -0.02 -2.18", "Cu 1.43 2.05 0.65", "Cu 0.07 2.06 -1.58", "Cu -1.37 0.08 -2.26", "Cu 1.40 0.01 2.26", "Cu -2.69 0.15 -0.08", "Cu 2.73 0.00 0.07", "Cu -1.80 -1.98 -0.93", "Cu 1.75 -2.09 1.03", "Cu 0.06 2.03 2.79", "Cu 2.72 2.00 -1.53", "Cu -2.58 2.16 -1.60"]}, "in_the_perfect_crystal": {"nearest_atoms": "12 Cu at 2.56–2.57 Å", "ang_off_its_site": 0.0, "host_atoms_that_moved_over_0.3_bonds": 0, "Lowdin_charge_e": -0.52, "moment_added_to_the_cell_muB": 0.0, "atoms": ["Mo 0.00 0.00 0.00", "Cu 1.28 0.00 -2.22", "Cu -1.28 0.00 2.22", "Cu 0.00 2.09 -1.48", "Cu 0.00 -2.09 1.48", "Cu 1.29 0.00 2.22", "Cu -1.29 0.00 -2.22", "Cu -1.28 2.09 0.74", "Cu 1.28 -2.09 -0.74", "Cu -2.56 0.00 0.00", "Cu 2.56 0.00 0.00", "Cu 1.28 2.10 0.74", "Cu -1.28 -2.10 -0.74", "Cu 0.00 2.06 2.90", "Cu 0.00 -2.06 -2.90", "Cu 2.52 2.06 -1.46", "Cu -2.52 -2.06 1.46", "Cu 2.52 -2.06 1.46", "Cu -2.52 2.06 -1.46"]}}, "run_times": ["PBEsol relaxation of the host alone in the dipole's cell, with a search for lower electronic states, in our DFT code (744 atoms): 177 s on one H200.", "a search of a defect's sites and shapes, with the learned potential PET-MAD, 2 runs (288 to 744 atoms): 139 to 250 s each on 16 vCPUs (AMD EPYC).", "PBEsol relaxation of the defect in the dipole's cell, with a search for lower electronic states, in our DFT code, 6 runs (744 atoms): 187 to 212 s each on one H200.", "PBEsol single point of the host alone in the dipole's cell, on a finer mesh, in our DFT code (744 atoms): 81 s on one H200.", "PBEsol single point of the defect in the dipole's cell, on a finer mesh, in our DFT code, 3 runs (744 atoms): 96 to 102 s each on one H200.", "r²SCAN single point of the defect in the dipole's cell, with a search for lower electronic states, in our DFT code (744 atoms): 418 s on one H200.", "r²SCAN single point of the host alone in the dipole's cell, with a search for lower electronic states, in our DFT code (744 atoms): 252 s on one H200.", "RPBE single point of the defect in the dipole's cell, with a search for lower electronic states, in our DFT code (744 atoms): 204 s on one H200.", "RPBE single point of the host alone in the dipole's cell, with a search for lower electronic states, in our DFT code (744 atoms): 149 s on one H200.", "PBEsol relaxation of the host alone in the perfect supercell, with a search for lower electronic states, in our DFT code (288 atoms): 675 s on 16 vCPUs (AMD EPYC).", "PBEsol relaxation of the defect in the perfect supercell, with a search for lower electronic states, in our DFT code (288 atoms): 821 s on 16 vCPUs (AMD EPYC).", "PBEsol single point of the host alone in the perfect supercell, on a finer mesh, in our DFT code (288 atoms): 26 s on one H200.", "PBEsol single point of the defect in the perfect supercell, on a finer mesh, in our DFT code (288 atoms): 29 s on one H200.", "r²SCAN single point of the defect in the perfect supercell, with a search for lower electronic states, in our DFT code (288 atoms): 1,773 s on 16 vCPUs (AMD EPYC).", "r²SCAN single point of the host alone in the perfect supercell, with a search for lower electronic states, in our DFT code (288 atoms): 1,146 s on 16 vCPUs (AMD EPYC).", "RPBE single point of the defect in the perfect supercell, with a search for lower electronic states, in our DFT code (288 atoms): 1,020 s on 16 vCPUs (AMD EPYC).", "RPBE single point of the host alone in the perfect supercell, with a search for lower electronic states, in our DFT code (288 atoms): 707 s on 16 vCPUs (AMD EPYC)."]}